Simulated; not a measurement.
{"formula": "La6Zn5Sn", "space_group": "Cmmm", "property": "Bader charges", "method": {"name": "r²SCAN, with Bader's analysis of the density", "program": "our DFT code", "known_error": "In our tests on over 100 crystals, our DFT code's and VASP's mean charges of an element differed by 0.01 e in the median, and by about 0.3 e at most, in perchlorates, where our DFT code's match a calculation with all the electrons."}, "notes": ["Sites are numbered by element in the order of the structure's list, and are given only where an element's atoms differ by 0.05 e or more.", "A Bader charge is not an oxidation state: in a salt it's usually smaller, and in an alloy it also counts how the atoms share the space.", "Our own script averages the atoms' charges, and gives any maximum of the density on a bond between two like atoms of a non-metal or metalloid to those atoms.", "Electrons between the atoms, as in an electride, count as an atom's unless the density has a maximum there.", "The values leave out spin–orbit coupling."], "values": {"mean_charges_e": {"La": 1.16, "Zn": -1.07, "Sn": -1.59}, "charges_of_unlike_sites_e": {"Zn1": -1.04, "Zn2": -1.18, "Zn3": -0.99}, "mean_basin_volumes_Å3": {"La": 25.8, "Zn": 27.4, "Sn": 37.5}}, "structure": {"cell": {"a": 5.364, "b": 16.181, "c": 7.584}, "sites": [["La", "4k", 0, 0, 0.2431], ["La", "8n", 0, 0.3309, 0.2404], ["Zn", "2b", 0.5, 0, 0], ["Zn", "4i", 0, 0.1652, 0], ["Zn", "4j", 0, 0.1755, 0.5], ["Sn", "2c", 0.5, 0, 0.5]], "relaxed_in": "r²SCAN", "starting_structure": "a guess, made by putting other elements into a known structure and scaling its cell"}, "ground_state": {"method": "r²SCAN", "program": "our DFT code", "energy_above_hull_meV_per_atom": 41, "magnetic_order": "none"}, "run_times": {"this_property": ["Our DFT code, r²SCAN single point with Bader charges (12 atoms, 270 k-points): 17 s on 16 vCPUs (AMD EPYC)."]}}